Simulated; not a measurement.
{"subject": "Segregation of C to the Σ5 (310)[001] symmetric tilt boundary of Ir (fcc)", "series": ["Guests at the Σ5 (310)[001] symmetric tilt boundary of Ir (fcc), in which the guest changes", "C at the grain boundaries of Ir (fcc), in which the boundary changes", "C at the Σ5 (310)[001] symmetric tilt boundary of fcc metals, in which the host changes"], "method": "Plane-wave PAW r²SCAN, at a cutoff of 570 eV, with no spin–orbit coupling, zero-point energy or entropy. The periodic cell has 176 sites and one guest for every 0.94 nm² of the boundary, 9.8 Å from its images. Its size is fixed, and its second boundary, whose atoms are held, is 13.8 Å away. The learned potential PET-MAD proposed forms at the boundary from 52 starts. r²SCAN relaxed 7 of those forms, mostly the likeliest to be lowest. The perfect crystal, in a cell of 108 sites, was searched likewise. The starts had the guest both on sites and in holes, and an atom that it replaces goes to the perfect crystal. A guest beside a vacancy wasn't tried, and a large one may lie lower there. Relaxations ran to 0.015 eV/Å, looser than the program's default, on 4 k-points with a Gaussian smearing of 0.25 eV. Each energy is a single point on 23 k-points, at a smearing of 0.15 eV, with a search for lower electronic states, extrapolated to no smearing. In those the program solves a few k-points and interpolates to the rest, which isn't its default, and the search's trials take a coarser mesh. The other cells' meshes are about as dense. The other methods are such single points on r²SCAN's lowest structures, scaled to their own volume of Ir: PBEsol (390 eV, lengths × 0.9959) and RPBE (390 eV, lengths × 1.011). Neighbours are an element's atoms up to 1.25 times as far as its nearest. A segregation energy is a form's energy less that of the guest's lowest form in the perfect crystal, so a negative one means that the boundary binds it. Whether the guest would dissolve or precipitate isn't tested.", "known_errors": "In our tests on 14 cases in metals, twice the area moved the lowest segregation energy by 0.04 eV on average (6% of the mean size, and at most 0.20 eV), and the change in the work of separation by 0.05 eV on average (5% of the mean size, and at most 0.39 eV). Harder searches on other potentials found a form over 0.05 eV lower, in the bulk or at the boundary, in none of 40 random cases, and on the faces in 1 of 40.", "lab_check": "This sort missed its lab check, of segregation energies in metals. Differences between guests' enthalpies in one metal were off by 0.43 eV, or 139% of their measured size. The median of three of our higher-energy boundaries stood for a polycrystal. Ours is the lowest site's energy at 0 K, while a measurement is made hot, and averages over many sites.", "clean_boundary": {"method": "r²SCAN", "crystal": "fcc", "sigma": 5, "disorientation_deg": 36.87, "energy_J_m2": 1.66, "excess_volume_A": 0.41, "work_of_separation_J_m2": 5.01, "roomiest_hole_radius_A": 2.13, "roomiest_hole_radius_in_the_bulk_A": 1.92, "repeat_in_coincidence_cells": 1, "found_by": "A search of 1,660 trials on interatomic potentials, ranked by the learned PET-MAD, varied the grains' slide, the boundary's number of atoms and its repeat, at the crystal's composition. r²SCAN relaxed the lowest candidates, and this is the lowest of those that ended soundly, or the simplest that ties with it."}, "in_the_perfect_crystal": [{"form": "interstitial", "r²SCAN": {"nearest_site_of_the_clean_cell_A": 1.92, "guest_to_neighbours_A": {"Ir": [2.03, 2.03, 2.03, 2.03, 2.03, 2.03]}, "guest_Voronoi_volume_A3": 8.4, "largest_move_of_the_host_A": 0.11, "guest_Bader_charge_e": -0.67}}, {"form": "off its site, with one Ir site left empty 1.9 Å away", "r²SCAN": {"site_without_the_guest": {"neighbours": "12 Ir at a mean 2.72 Å", "Voronoi_volume_A3": 14.2}, "guest_off_that_site_A": 1.86, "guest_to_neighbours_A": {"Ir": [1.99, 1.99, 1.99, 1.99, 2.05]}, "guest_Voronoi_volume_A3": 11.3, "largest_move_of_the_host_A": 0.08, "guest_Bader_charge_e": -0.59, "above_the_lowest_eV": 0.56}}], "at_the_boundary": [{"form": "interstitial, 0.5 Å from the plane", "such_places_per_nm2": 8.56, "r²SCAN": {"nearest_site_of_the_clean_cell_A": 1.9, "guest_to_neighbours_A": {"Ir": [2.02, 2.02, 2.02, 2.03, 2.05]}, "guest_Voronoi_volume_A3": 10.5, "largest_move_of_the_host_A": 0.16, "guest_Bader_charge_e": -0.59, "segregation_energy_eV": -1.92}}, {"form": "interstitial, 0.3 Å from the plane", "such_places_per_nm2": 17.11, "r²SCAN": {"nearest_site_of_the_clean_cell_A": 1.75, "guest_to_neighbours_A": {"Ir": [1.94, 1.98, 1.99, 2.01]}, "guest_Voronoi_volume_A3": 10.6, "largest_move_of_the_host_A": 0.3, "guest_Bader_charge_e": -0.51, "segregation_energy_eV": -1.51}}, {"form": "interstitial, 0.8 Å from the plane", "such_places_per_nm2": 8.56, "r²SCAN": {"nearest_site_of_the_clean_cell_A": 2.11, "guest_to_neighbours_A": {"Ir": [2.01, 2.07, 2.15, 2.15, 2.15]}, "guest_Voronoi_volume_A3": 10.0, "largest_move_of_the_host_A": 0.15, "guest_Bader_charge_e": -0.55, "segregation_energy_eV": -1.47}}, {"form": "interstitial, on the plane", "such_places_per_nm2": 17.11, "r²SCAN": {"nearest_site_of_the_clean_cell_A": 1.68, "guest_to_neighbours_A": {"Ir": [1.92, 1.95, 1.97, 2.0]}, "guest_Voronoi_volume_A3": 11.1, "largest_move_of_the_host_A": 0.32, "guest_Bader_charge_e": -0.51, "segregation_energy_eV": -1.4}}, {"form": "interstitial, 0.9 Å from the plane", "such_places_per_nm2": 8.56, "r²SCAN": {"nearest_site_of_the_clean_cell_A": 1.87, "guest_to_neighbours_A": {"Ir": [2.03, 2.03, 2.03, 2.04, 2.13, 2.14]}, "guest_Voronoi_volume_A3": 9.0, "largest_move_of_the_host_A": 0.16, "guest_Bader_charge_e": -0.67, "segregation_energy_eV": -1.39}}, {"form": "off its site, 1.0 Å from the plane, with one Ir site left empty 2.0 Å away", "such_places_per_nm2": 8.56, "r²SCAN": {"site_without_the_guest": {"neighbours": "12 Ir at a mean 2.71 Å", "Voronoi_volume_A3": 14.2}, "guest_off_that_site_A": 2.02, "guest_to_neighbours_A": {"Ir": [2.0, 2.0, 2.01, 2.03, 2.06]}, "guest_Voronoi_volume_A3": 11.5, "largest_move_of_the_host_A": 0.11, "guest_Bader_charge_e": -0.62, "segregation_energy_eV": -0.7}}], "lowest_form": {"segregation_energy_eV": {"r²SCAN": -1.92, "PBEsol": -1.85, "RPBE": -1.7}, "agreement": "The methods agree on the sign. In r²SCAN, PBEsol and RPBE the boundary binds the guest. They span 0.22 eV, or 11% of the largest."}, "cohesion": {"method": "The cell is parted at the weakest cut that was found for the clean boundary (others may be as weak) by 13 Å of vacuum, with a dipole correction, and relaxed. The change in the work of separation is the guest's energy on the faces less that in its lowest form at the boundary (Rice and Wang's measure), so a positive one strengthens it and a negative one embrittles it. This is ideal brittle parting, with no plasticity, and it matters only as far as the guest gathers there. r²SCAN relaxed 3 of the potential's forms on the faces.", "lab_check": "This sort passed its lab check, of the sign of a guest's effect on cohesion in metals. Most of those measurements are loose, and the size of the change is unchecked.", "with_the_guest_in_its_lowest_form_on_or_just_under_either_face": {"form": "added, 0.4 Å beyond the outermost plane of a face", "r²SCAN": {"guest_to_neighbours_A": {"Ir": [1.93, 1.93, 1.99, 2.3]}, "largest_move_of_the_host_A": 0.25, "guest_Bader_charge_e": -0.54, "change_in_work_function_eV": 0.11, "segregation_energy_eV": -2.91}, "change_in_work_of_separation_eV_per_guest": {"r²SCAN": -0.98, "PBEsol": -0.91, "RPBE": -0.92}, "at_this_coverage": {"r²SCAN": {"J_m2": -0.17, "percent_of_the_clean_work": -3.4}}, "agreement": "The methods agree on the sign. In r²SCAN, PBEsol and RPBE it lowers the work of separation of the boundary. They span 0.07 eV, or 7% of the largest."}, "with_the_guest_left_where_that_cut_finds_it": "the same form"}, "structure": {"about": "The lowest form at the boundary, relaxed in r²SCAN, in Å, from the guest outwards. The boundary is normal to z.", "cell": [[7.69, 6.079, 0.0], [-7.69, 6.079, 0.0], [0.0, 0.0, 27.56]], "atoms": "C 0.00 0.00 0.00; Ir -2.01 -0.17 -0.07; Ir 0.00 1.95 -0.51; Ir 2.01 -0.17 -0.07; Ir 0.00 -1.21 1.63; Ir 0.00 -0.70 -1.93; Ir 1.96 0.60 2.35; Ir -1.97 0.60 2.35; Ir 1.93 1.17 -2.46; Ir -1.93 1.17 -2.46; Ir 1.95 -2.51 -1.33; Ir -1.95 -2.51 -1.33; Ir -1.95 2.94 1.10; Ir 1.95 2.93 1.10; Ir 0.00 2.44 2.82; Ir -1.92 -3.17 1.09; Ir 1.92 -3.17 1.09; Ir 0.00 0.02 4.06; Ir 3.84 1.78 -0.60; Ir -3.84 1.78 -0.60; Ir 1.93 3.59 -1.32; Ir -1.93 3.59 -1.32; Ir 0.00 3.01 -3.06; Ir 3.85 -0.64 -1.85; Ir -3.85 -0.64 -1.85; Ir 0.00 0.58 -4.29; Ir 1.90 -1.86 3.42; Ir -1.91 -1.86 3.42; Ir 0.00 -4.30 -0.59; Ir 0.00 -3.10 -3.05; Ir -3.84 -1.23 1.62; Ir 3.85 -1.23 1.62; Ir -1.92 -1.25 -3.70; Ir 1.92 -1.25 -3.70; Ir 0.00 -3.69 2.84; Ir 0.00 4.86 1.60; Ir 3.86 2.43 2.83; Ir -3.86 2.43 2.83; Ir -1.92 1.81 4.70; Ir 1.93 1.81 4.70; Ir -3.86 -0.01 4.06; Ir 3.86 -0.01 4.06; Ir 0.00 5.44 -1.82; Ir -3.84 3.01 -3.06; Ir 3.84 3.01 -3.06; Ir -1.92 2.39 -4.88; Ir 1.92 2.39 -4.88; Ir 5.76 -0.15 -0.09; Ir -5.76 -0.15 -0.09; Ir 1.92 4.22 3.43; Ir -1.92 4.22 3.43; Ir -3.85 0.56 -4.27; Ir 3.85 0.56 -4.28; Ir 0.00 -1.88 -5.49; Ir 0.00 -2.46 5.26; Ir 1.92 -0.63 5.87; Ir -1.92 -0.63 5.87; Ir 5.77 0.58 2.31; Ir -5.77 0.58 2.31; Ir 5.77 1.15 -2.42; Ir -5.77 1.15 -2.42; Ir 0.00 3.62 5.27; Ir -1.92 -3.69 -4.87; Ir 1.92 -3.69 -4.87; Ir 1.93 -0.03 -6.12; Ir -1.92 -0.03 -6.12; Ir 0.00 1.19 6.49; Ir -1.92 -4.27 4.70; Ir 1.92 -4.27 4.70; Ir 0.00 4.21 -5.50; Ir 0.00 1.77 -6.70; Ir -3.84 -1.87 -5.49; Ir 3.85 -1.87 -5.49; Ir -3.84 -2.46 5.27; Ir 3.84 -2.46 5.27; Ir -5.77 -1.26 -3.71; Ir 5.77 -1.26 -3.71; Ir 0.00 -5.52 -4.26; Ir 0.00 6.06 4.05; Ir -3.84 1.19 6.49; Ir 3.85 1.19 6.49; Ir 0.00 -1.26 7.68; Ir -3.84 1.77 -6.69; Ir 3.85 1.77 -6.69; Ir -1.92 -2.47 -7.31; Ir 1.92 -2.47 -7.31; Ir 0.00 -4.32 -6.69; Ir 0.00 -0.66 -7.93; Ir -1.92 3.03 7.12; Ir 1.92 3.03 7.12; Ir -1.92 -3.05 7.11; Ir 1.92 -3.05 7.11; Ir 0.00 -4.90 6.49; Ir -5.77 -0.63 5.87; Ir 5.77 -0.63 5.87; Ir -1.92 3.61 -7.32; Ir 1.92 3.61 -7.32; Ir -5.76 -0.03 -6.11; Ir 5.77 -0.03 -6.11; Ir -1.92 0.58 8.31; Ir 1.92 0.58 8.31; Ir -3.84 -1.26 7.68; Ir 3.84 -1.26 7.68; Ir -1.92 1.18 -8.54; Ir 1.93 1.18 -8.54; Ir -3.84 -0.66 -7.93; Ir 3.85 -0.66 -7.93; Ir 0.00 4.82 7.69; Ir 0.00 2.40 8.93; Ir 0.00 2.99 -9.10; Ir 0.00 -3.09 -9.10; Ir 0.00 5.43 -7.93; Ir 0.00 -3.68 8.93; Ir -1.92 -1.85 9.53; Ir 1.92 -1.85 9.53; Ir -3.84 2.40 8.93; Ir 3.85 2.40 8.93; Ir -1.92 -1.28 -9.75; Ir 1.92 -1.28 -9.75; Ir 0.00 -0.04 10.10; Ir -5.77 0.58 8.31; Ir 5.77 0.58 8.31; Ir -3.84 2.99 -9.10; Ir 3.85 2.99 -9.10; Ir -5.76 1.18 -8.53; Ir 5.77 1.18 -8.53; Ir 0.00 0.58 -10.37; Ir -1.92 4.23 9.53; Ir 1.93 4.23 9.53; Ir -3.84 -0.04 10.10; Ir 3.85 -0.04 10.10; Ir -1.92 1.77 10.74; Ir 1.92 1.77 10.74; Ir -3.84 0.58 -10.37; Ir 3.85 0.58 -10.37; Ir -1.92 2.37 -10.97; Ir 1.93 2.37 -10.97; Ir -5.77 -1.27 -9.75; Ir 5.77 -1.27 -9.75; Ir 0.00 -1.85 -11.47; Ir 0.00 -2.46 11.37; Ir -1.92 -4.31 10.74; Ir 1.93 -4.31 10.74; Ir -1.92 -3.70 -10.97; Ir 1.93 -3.70 -10.97; Ir 0.00 -5.50 -10.37; Ir 0.00 6.04 10.10; Ir 0.00 3.62 11.37; Ir -1.92 -0.66 11.97; Ir 1.93 -0.66 11.97; Ir 0.00 4.22 -11.47; Ir -3.84 -1.85 -11.47; Ir 3.85 -1.85 -11.47; Ir -3.84 -2.46 11.37; Ir 3.85 -2.46 11.37; Ir -1.92 -0.05 -12.19; Ir 1.93 -0.05 -12.19; Ir 0.00 1.18 12.47; Ir 0.00 1.88 -12.69; Ir -3.84 1.18 12.47; Ir 3.85 1.18 12.47; Ir -5.76 -0.66 11.97; Ir 5.77 -0.66 11.97; Ir 0.00 -4.19 -12.69; Ir -3.84 1.89 -12.69; Ir 0.00 -4.89 12.47; Ir 3.85 1.89 -12.69; Ir -5.76 -0.05 -12.19; Ir 5.77 -0.05 -12.19; Ir -1.92 2.99 13.19; Ir 1.93 2.99 13.19; Ir -1.92 -3.09 13.19; Ir 1.93 -3.09 13.19; Ir 0.00 -1.15 13.69; Ir -3.84 -1.15 13.69; Ir 3.85 -1.15 13.69; Ir 0.00 4.92 13.69"}, "run_times": ["relaxations with the learned potential PET-MAD, which propose the guest's sites, 3 runs (108 to 176 atoms): 80 to 349 s each on 16 vCPUs (AMD EPYC, Intel Xeon).", "r²SCAN relaxation, 4 runs (108 to 109 atoms): 135 to 255 s each on 8 vCPUs (AMD EPYC).", "r²SCAN single point, with a search for lower electronic states, in the DFT code (108 atoms): 302 s on 16 vCPUs (AMD EPYC).", "r²SCAN single point, with a search for lower electronic states, in the DFT code, 12 runs (108 to 177 atoms): 42 to 116 s each on one H200.", "PBEsol stresses of the perfect crystal, for its lattice, in the DFT code (1 atoms): 5 s on 16 vCPUs (AMD EPYC).", "PBEsol single point, with a search for lower electronic states, in the DFT code (109 atoms): 22 s on one H100.", "PBEsol single point, with a search for lower electronic states, in the DFT code, 5 runs (108 to 177 atoms): 19 to 45 s each on one H200.", "RPBE stresses of the perfect crystal, for its lattice, in the DFT code (1 atoms): 5 s on 16 vCPUs (AMD EPYC).", "RPBE single point, with a search for lower electronic states, in the DFT code, 6 runs (108 to 177 atoms): 21 to 46 s each on one H200.", "r²SCAN relaxation (176 atoms): 16 s on one H100.", "r²SCAN relaxation, 13 runs (176 to 177 atoms): 15 to 29 s each on one H200."]}